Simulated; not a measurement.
{"material": "R3m MoS₂(0001) on R-3m RbPrSe₂(0001)", "family": "junctions of semiconductors and insulators", "design": {"substrate": "RbPrSe2", "film": "MoS2 R3m", "fit": 1}, "method": "One abrupt interface between two stoichiometric slabs in vacuum, at 0 K, with the film strained to the substrate. Indices are on the axes of each space group's standard setting. Each crystal was relaxed beforehand in r²SCAN+rVV10 in VASP. The learned potential PET-MAD ranked its faces and endings, and with D3 chose the arrangement, and but for magnetic metals and some other magnets set the film's thinning and inner displacements and each slab's far face, which DFT holds as they are. r²SCAN+rVV10 in our DFT code (PAW, 480 eV, dipole correction) relaxed up to 6 Å on each side of the interface, and the same atoms of each slab alone, for up to three pairs of endings. The values are those of the pair with the highest work of separation less the cost of its two cuts, which is the potential's less what the bare slabs gain in DFT. Band edges are those of the unstrained bulk crystals in HSE06, plus any spin–orbit shift from r²SCAN in VASP, lined up by the atoms' potentials in each slab's middle, and followed to the interface along any field there.", "check_against_measurements": {"summary": "The valence offsets were compared with published measurements on 103 pairs, whatever face was measured, and the conduction offsets on 40, many of them derived from measured gaps. They were 0.91 and 0.93 eV off (root mean square). Half of the valence offsets were within 0.38 eV, but 19 missed by over 1 eV, and the worst by 3.9 eV. Sorted afterwards, those with a face that is said to be made neutral by a partly filled plane, or with a warning of a field, did no better than predicting no change, and those with a gap of over 6 eV were about 1.2 eV off. The work and the dipole are unchecked. About a fifth of the library was added after this comparison: most of its magnets, ordered alloys and semimetals, every crystal of over 24 atoms, and those with Pr, Nd or a noble gas.", "properties": {"valence offset": {"bar": "missed, with a mean error in a change of 0.92 eV, against a bar of 0.35 and 1.76 for predicting no change", "least_change_taken_as_resolved": "0.95 eV"}, "conduction offset": {"bar": "missed, with a mean error in a change of 0.70 eV, against a bar of 0.35 and 1.42 for predicting no change", "least_change_taken_as_resolved": "0.95 eV"}}}, "known_limit": "Our DFT code often warns that a k-mesh, which is shifted off Γ, lacks the crystal's symmetry. For 107 bulk crystals with that warning, the HSE06 gaps were within 0.1 eV of VASP's. Its effect on the slabs is untested.", "warnings": ["The 4f electrons of Pr are held in the core, as for a trivalent atom, by pslibrary's PAW files with an added f projector that was set by agreement with VASP.", "In real RbPrSe₂, 4f levels can lie inside this gap, which may then be narrower, and neither code has them.", "Nothing tests how far the two crystals would react in time, or whether this interface could be grown. Other faces, endings or oxygen contents can give very different values."], "caution": "Some of these results are doubtful; see the notes after them.", "substrate": {"formula": "RbPrSe2", "space_group": "R-3m", "lattice_lengths_A": [4.378, 4.378, 23.768], "face": "(0001)", "cells_in_the_ending": 2, "outer_planes_before_relaxing": "Rb, Se₂ at 2.3 Å", "on_the_relaxed_bare_face": "each element's outermost atom lies at a depth of 0.0 Å for Rb, 2.0 Å for Se and 3.6 Å for Pr", "hse06_gap_eV": 2.51, "r2scan_rvv10_gap_without_spin_orbit_coupling_eV": 2.19, "spin_orbit_coupling_included": true, "bare_ionisation_energy_eV": 2.3, "bare_electron_affinity_eV": -0.22}, "film": {"formula": "MoS2", "space_group": "R3m", "lattice_lengths_A": [3.178, 3.178, 18.608], "face": "(0001)", "cells_in_the_ending": 1, "outer_planes_before_relaxing": "S, Mo at 1.6 Å", "on_the_relaxed_bare_face": "each element's outermost atom lies at a depth of 0.0 Å for S and 1.5 Å for Mo", "note": "The lattice lengths are the unstrained crystal's, and the bare levels the strained film's.", "hse06_gap_eV": 1.41, "r2scan_rvv10_gap_without_spin_orbit_coupling_eV": 1.02, "spin_orbit_coupling_included": true, "bare_ionisation_energy_eV": 5.93, "bare_electron_affinity_eV": 4.52}, "fit": "7 cells of MoS₂(0001) on 4 of RbPrSe₂(0001), with [5-4-10] along [1-210], in 66.4 Å² and 132 atoms; the film is strained by +4.2% and +4.2% in the plane and −1.8% along its normal", "values": {"valence_offset_eV": -0.65, "conduction_offset_eV": -1.76, "work_of_separation_J_per_m2": 0.31, "shortest_distance_across_A": 3.39, "interface_dipole_eV": 2.99, "alignment": "staggered (type II), with the lower conduction edge in MoS₂ and the higher valence edge in RbPrSe₂"}, "standard_errors": {}, "definitions": {"valence_offset_eV": "The film's valence edge less the substrate's.", "conduction_offset_eV": "The film's conduction edge less the substrate's.", "work_of_separation_J_per_m2": "The energy to part the interface into two relaxed slabs, with the film still strained.", "shortest_distance_across_A": "The shortest distance between an atom of the substrate and one of the film.", "interface_dipole_eV": "How far joining raises the film's levels against the substrate's, from where a common vacuum level puts them."}, "search": ["the learned potential PET-MAD, with D3's dispersion, relaxed 32 placings, and has a work of separation of 0.50 J/m² for this one", "RbPrSe₂(0001) is made neutral by a partly filled outer plane, and ends, before relaxing and in 2 cells of its face, in Rb, Se₂ at 2.3 Å", "MoS₂ ends, before relaxing and in one cell of its face, in S, Mo at 1.6 Å", "the potential has no spin, and was given La in place of Pr"], "other_endings": [], "bonding": "shortest distance across 3.39 Å (S–Rb, the film's atom first); contacts within 1.17 times their covalent radii and 0.7 Å of both atoms' shortest: S–Rb 6.0 per nm² at 3.39–3.42 Å", "structure": {"cell_A": [[-8.756, 0.0, 0.0], [4.378, -7.583, 0.0], [0.0, 0.0, 60.48]], "symbols": "Rb Se Se Pr Pr Se Se Rb Rb Se Se Pr Pr Se Se Rb Rb Se Se Pr Pr Se Se Rb Rb Se Se Pr Pr Se Se Rb Rb Se Se Pr Pr Se Se Rb Rb Se Se Pr Pr Se Se Rb S Mo S S Mo S S Mo S S Mo S S Mo S S Mo S S Mo S S Mo S S Mo S S Mo S S Mo S S Mo S S Mo S S Mo S S Mo S S Mo S S Mo S S Mo S S Mo S S Mo S S Mo S S Mo S S Mo S S Mo S S Mo S S Mo S S Mo S S Mo S", "substrate_atoms": 48, "positions_from_the_learned_potential_A": [[-2.22, -3.81, 6.51], [-4.38, -5.06, 8.57], [-2.19, -1.27, 8.54], [0.02, -2.52, 10.17], [-4.4, -2.54, 10.2], [-2.19, -3.79, 11.83], [-6.57, -3.79, 11.83], [-2.19, -1.26, 14.17], [-4.38, -5.06, 14.17], [-4.38, -2.53, 16.5], [0.0, -2.53, 16.5], [-6.57, -3.79, 18.13], [-2.19, -3.79, 18.13], [-2.19, -1.26, 19.75], [-4.38, -5.06, 19.75], [0.0, -2.53, 22.09], [-4.38, -2.53, 22.09], [-2.21, -3.8, 24.33], [-6.54, -3.78, 24.35], [-4.39, -5.06, 26.07], [-2.18, -1.26, 25.97], [-0.02, -2.54, 27.54], [-4.35, -2.51, 27.62], [-2.11, -3.75, 29.79], [-4.41, -0.02, 6.51], [-6.57, -1.27, 8.57], [-0.01, -5.06, 8.54], [2.21, -6.31, 10.17], [-2.21, -6.33, 10.2], [0.0, -7.58, 11.83], [-4.38, -7.58, 11.83], [0.0, -5.06, 14.17], [-6.57, -1.26, 14.17], [-2.19, -6.32, 16.5], [2.19, -6.32, 16.5], [-4.38, -7.58, 18.13], [0.0, -7.58, 18.13], [0.0, -5.06, 19.75], [-6.57, -1.26, 19.75], [2.19, -6.32, 22.09], [-2.19, -6.32, 22.09], [-4.4, -0.01, 24.33], [-4.36, -7.57, 24.35], [-6.58, -1.27, 26.06], [0.01, -5.05, 25.97], [2.17, -6.33, 27.54], [-2.17, -6.3, 27.61], [0.06, -7.54, 29.79], [-3.38, -2.67, 53.97], [-2.13, -1.22, 52.45], [-3.38, -2.67, 50.93], [-5.26, -2.31, 47.91], [-4.01, -0.87, 46.4], [-5.26, -2.31, 44.88], [-4.01, -0.87, 41.83], [-3.38, -2.67, 40.31], [-4.01, -0.87, 38.79], [-3.38, -2.67, 35.77], [-2.13, -1.23, 34.26], [-3.39, -2.66, 32.74], [-0.88, -4.84, 53.97], [0.37, -3.39, 52.45], [-0.88, -4.83, 50.93], [-2.76, -4.48, 47.91], [-1.5, -3.03, 46.4], [-2.76, -4.48, 44.88], [-1.5, -3.03, 41.83], [-0.88, -4.84, 40.31], [-1.51, -3.03, 38.79], [-0.88, -4.83, 35.77], [0.38, -3.39, 34.25], [-0.87, -4.85, 32.75], [-0.25, -1.59, 53.97], [-7.76, -0.14, 52.45], [-0.25, -1.58, 50.93], [-2.13, -1.23, 47.91], [3.5, -7.36, 46.4], [-2.13, -1.23, 44.88], [3.5, -7.37, 41.83], [-0.25, -1.59, 40.31], [3.5, -7.37, 38.79], [-0.25, -1.59, 35.77], [-7.77, -0.14, 34.25], [-0.26, -1.59, 32.73], [1.63, -7.0, 53.97], [2.88, -5.56, 52.45], [1.62, -7.0, 50.93], [-0.25, -6.64, 47.91], [1.0, -5.2, 46.4], [-0.25, -6.64, 44.88], [1.0, -5.2, 41.83], [1.62, -7.0, 40.31], [1.0, -5.2, 38.79], [1.63, -7.0, 35.78], [2.88, -5.55, 34.25], [1.64, -7.0, 32.75], [-6.5, -3.75, 53.97], [-5.25, -2.31, 52.45], [-6.51, -3.75, 50.93], [0.37, -3.39, 47.91], [-7.13, -1.95, 46.4], [0.37, -3.39, 44.88], [-7.13, -1.95, 41.83], [-6.51, -3.75, 40.31], [-7.13, -1.95, 38.79], [-6.51, -3.75, 35.78], [-5.27, -2.31, 34.26], [-6.5, -3.75, 32.73], [-5.88, -0.5, 53.97], [-0.25, -6.64, 52.45], [-5.88, -0.5, 50.93], [-7.76, -0.14, 47.91], [-2.13, -6.28, 46.4], [-7.76, -0.14, 44.88], [-2.13, -6.28, 41.83], [-5.88, -0.5, 40.31], [-2.13, -6.28, 38.79], [-5.89, -0.5, 35.77], [-0.25, -6.65, 34.26], [-5.9, -0.51, 32.75], [-4.0, -5.92, 53.97], [-2.75, -4.47, 52.45], [-4.0, -5.92, 50.93], [2.87, -5.56, 47.91], [-4.63, -4.12, 46.4], [2.87, -5.56, 44.88], [-4.63, -4.12, 41.83], [-4.01, -5.92, 40.31], [-4.63, -4.12, 38.79], [-4.01, -5.92, 35.77], [-2.76, -4.48, 34.25], [-4.01, -5.92, 32.73]], "relaxed_positions_A": [[-2.22, -3.81, 6.51], [-4.38, -5.06, 8.57], [-2.19, -1.27, 8.54], [0.02, -2.52, 10.17], [-4.4, -2.54, 10.2], [-2.19, -3.79, 11.83], [-6.57, -3.79, 11.83], [-2.19, -1.26, 14.17], [-4.38, -5.06, 14.17], [-4.38, -2.53, 16.5], [0.0, -2.53, 16.5], [-6.57, -3.79, 18.13], [-2.19, -3.79, 18.13], [-2.19, -1.26, 19.75], [-4.38, -5.06, 19.75], [0.0, -2.53, 22.09], [-4.38, -2.53, 22.09], [-2.2, -3.8, 24.4], [-6.54, -3.78, 24.4], [-4.39, -5.06, 26.07], [-2.17, -1.25, 26.02], [-0.01, -2.54, 27.61], [-4.36, -2.51, 27.64], [-2.18, -3.79, 29.79], [-4.41, -0.02, 6.51], [-6.57, -1.27, 8.57], [-0.01, -5.06, 8.54], [2.21, -6.31, 10.17], [-2.21, -6.33, 10.2], [0.0, -7.58, 11.83], [-4.38, -7.58, 11.83], [0.0, -5.06, 14.17], [-6.57, -1.26, 14.17], [-2.19, -6.32, 16.5], [2.19, -6.32, 16.5], [-4.38, -7.58, 18.13], [0.0, -7.58, 18.13], [0.0, -5.06, 19.75], [-6.57, -1.26, 19.75], [2.19, -6.32, 22.09], [-2.19, -6.32, 22.09], [-4.39, -0.01, 24.4], [-4.36, -7.57, 24.4], [-6.58, -1.27, 26.07], [0.02, -5.04, 26.02], [2.18, -6.32, 27.61], [-2.17, -6.31, 27.64], [0.02, -7.56, 29.79], [-3.38, -2.67, 53.97], [-2.13, -1.22, 52.45], [-3.38, -2.66, 50.94], [-5.26, -2.31, 47.92], [-4.01, -0.86, 46.4], [-5.26, -2.31, 44.88], [-4.01, -0.86, 41.83], [-3.39, -2.67, 40.31], [-4.01, -0.86, 38.79], [-3.39, -2.68, 35.77], [-2.13, -1.23, 34.27], [-3.39, -2.66, 32.76], [-0.88, -4.83, 53.97], [0.37, -3.39, 52.45], [-0.88, -4.83, 50.94], [-2.76, -4.47, 47.92], [-1.51, -3.03, 46.4], [-2.76, -4.47, 44.88], [-1.51, -3.03, 41.83], [-0.88, -4.83, 40.31], [-1.51, -3.03, 38.79], [-0.88, -4.84, 35.77], [0.37, -3.39, 34.26], [-0.87, -4.85, 32.76], [-0.26, -1.58, 53.97], [-7.76, -0.14, 52.45], [-0.26, -1.58, 50.94], [-2.13, -1.22, 47.92], [3.49, -7.36, 46.4], [-2.14, -1.22, 44.88], [3.49, -7.36, 41.83], [-0.26, -1.58, 40.31], [3.49, -7.36, 38.79], [-0.26, -1.59, 35.77], [-7.77, -0.14, 34.26], [-0.26, -1.59, 32.75], [1.62, -7.0, 53.97], [2.87, -5.55, 52.45], [1.62, -7.0, 50.94], [-0.26, -6.64, 47.92], [0.99, -5.19, 46.4], [-0.26, -6.64, 44.88], [0.99, -5.2, 41.83], [1.62, -7.0, 40.31], [0.99, -5.2, 38.79], [1.62, -7.0, 35.77], [2.87, -5.55, 34.26], [1.63, -7.0, 32.76], [-6.51, -3.75, 53.97], [-5.26, -2.3, 52.45], [-6.51, -3.75, 50.94], [0.37, -3.39, 47.92], [-7.14, -1.94, 46.4], [0.37, -3.39, 44.88], [-7.14, -1.95, 41.83], [-6.51, -3.75, 40.31], [-7.14, -1.95, 38.79], [-6.51, -3.76, 35.78], [-5.27, -2.31, 34.27], [-6.51, -3.75, 32.75], [-5.88, -0.5, 53.97], [-0.26, -6.64, 52.45], [-5.88, -0.5, 50.94], [-7.76, -0.14, 47.92], [-2.14, -6.28, 46.4], [-7.76, -0.14, 44.88], [-2.13, -6.28, 41.83], [-5.89, -0.5, 40.31], [-2.14, -6.28, 38.79], [-5.89, -0.51, 35.77], [-0.26, -6.65, 34.27], [-5.9, -0.51, 32.76], [-4.01, -5.92, 53.97], [-2.76, -4.47, 52.45], [-4.01, -5.91, 50.94], [2.87, -5.56, 47.92], [-4.64, -4.11, 46.4], [2.87, -5.56, 44.88], [-4.64, -4.11, 41.83], [-4.01, -5.92, 40.31], [-4.64, -4.11, 38.79], [-4.01, -5.92, 35.77], [-2.76, -4.48, 34.26], [-4.01, -5.92, 32.74]], "largest_force_eV_per_A": 0.011}, "notes_on_the_results": {"warnings": ["RbPrSe₂'s bare levels, and so the dipole, are those of its partly filled plane, and may be far from a real surface's. So may the line-up, where the crystals hardly bond.", "Alone, the slab of MoS₂ has states deep in its gap, as a face that isn't fully reconstructed does. Its bare levels, the dipole and the work may therefore be far from a real surface's, and so may the line-up where the crystals hardly bond.", "The joined cell has next to no gap in r²SCAN, so the offsets depend on how the states there are filled."]}, "run_times": ["structure search with the learned potential PET-MAD and D3 (132 atoms): 133 s on 16 vCPUs (AMD EPYC).", "r²SCAN+rVV10 potentials and edges of a bulk crystal in our DFT code, 2 runs (3 to 4 atoms): 6 to 9 s each on 16 vCPUs (AMD EPYC).", "HSE06 band edges of a bulk crystal in our DFT code (4 atoms): 21 s on 16 vCPUs (AMD EPYC).", "HSE06 band edges of a bulk crystal in our DFT code (3 atoms): 17 s on 16 vCPUs (AMD EPYC).", "r²SCAN+rVV10 relaxation of a slab in our DFT code, 3 runs (48 to 132 atoms): 60 to 468 s each on 16 vCPUs (AMD EPYC).", "r²SCAN+rVV10 single point of a slab in our DFT code, 3 runs (48 to 132 atoms): 54 to 381 s each on 16 vCPUs (AMD EPYC)."]}